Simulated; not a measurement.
{"material": "amorphous Ge₁₇Sb₅Te₆₁.₆Se₁₆.₄", "family": "chalcogenide glasses", "design": {"Ge": 17, "As": 0, "Sb": 5, "Si": 0, "Ga": 0, "chalcogens": {"Te": 79, "Se": 21}}, "nominal_atomic_percent": {"Ge": 17, "Sb": 5, "Te": 61.62, "Se": 16.38}, "method": "One small cell of this glass, which a learned potential quenched from the melt. r²SCAN-D3 in the DFT code relaxed the atoms without spin, in a cell whose volume the potential had set, and HSE06 was run on the result. A gap lies between a cell's highest filled and lowest empty levels at Γ. The gap without tail states leaves about four orbitals per hundred atoms out of each band. The formation energy is from the elements' crystals, with no correction. The quench is many orders of magnitude faster than any real melt's, and the glass has no hydrogen or pores, so a deposited film may be denser or lighter. This composition may crystallise or unmix when it is really melted. In tests r²SCAN-D3 lowered the potential's resting cells by 20 to 75 meV/atom, so the potential's structures are approximate.", "check_against_measurements": "None of these values has been checked against measurements.", "atoms_in_the_cell": {"Ge": 14, "Sb": 4, "Se": 13, "Te": 50}, "shows_crystalline_order": false, "formation_energy_ev_per_atom": 0.015, "r2scan_gap_ev": 0.761, "r2scan_gap_without_tail_states_ev": 1.076, "hse06_gap_ev": 1.112, "hse06_gap_without_tail_states_ev": 1.459, "relaxation": {"converged": true, "steps": 45, "energy_change_ev": -4.338, "largest_force_left_ev_per_angstrom": 0.038}, "structure_from_the_learned_potential": {"cubic_cell_side_angstrom": 14.13, "positions_angstrom": {"Ge": [[5.203, 6.014, 0.293], [1.398, 0.462, 13.775], [12.691, 12.044, 8.765], [1.859, 11.54, 10.67], [2.391, 5.895, 4.757], [1.723, 10.687, 7.2], [7.51, 13.686, 5.191], [13.089, 13.632, 2.022], [10.209, 3.513, 9.238], [2.135, 11.308, 1.182], [1.942, 4.147, 13.07], [12.922, 9.598, 9.285], [13.909, 7.997, 5.766], [12.511, 4.333, 11.23]], "Sb": [[7.842, 2.964, 6.769], [9.55, 9.915, 5.711], [13.462, 4.148, 7.825], [1.279, 7.183, 1.335]], "Se": [[13.754, 5.787, 9.834], [10.151, 4.805, 11.236], [11.585, 12.951, 10.667], [12.387, 2.394, 9.576], [0.298, 10.289, 5.31], [6.868, 5.252, 12.88], [13.212, 14.032, 13.795], [9.122, 1.293, 5.16], [2.888, 7.751, 3.318], [1.669, 6.882, 6.803], [11.526, 11.893, 2.357], [2.771, 12.651, 13.444], [8.542, 1.887, 9.066]], "Te": [[5.266, 7.981, 9.748], [0.353, 4.416, 4.067], [10.84, 8.588, 1.813], [4.411, 10.284, 1.965], [3.485, 4.169, 1.106], [6.729, 5.509, 4.27], [9.2, 12.423, 9.702], [5.385, 0.492, 4.003], [1.049, 13.033, 8.403], [6.964, 1.732, 0.934], [1.309, 12.901, 3.171], [9.637, 2.214, 0.627], [2.17, 1.307, 1.993], [8.38, 10.2, 0.513], [1.42, 9.089, 9.398], [2.089, 1.919, 11.735], [11.315, 12.779, 6.667], [13.086, 6.827, 3.441], [4.163, 10.909, 6.241], [12.239, 1.548, 3.396], [10.022, 4.8, 6.974], [4.516, 11.37, 10.191], [4.886, 3.459, 9.754], [6.01, 11.762, 0.241], [7.478, 8.77, 7.316], [10.158, 12.326, 0.168], [1.89, 2.965, 8.112], [7.993, 11.481, 3.91], [1.971, 2.097, 5.474], [5.296, 13.937, 10.926], [9.59, 7.526, 4.135], [9.89, 4.573, 2.049], [10.382, 6.439, 0.061], [11.868, 8.05, 7.432], [7.25, 8.738, 11.605], [4.347, 4.182, 5.003], [13.525, 4.317, 13.68], [6.148, 2.827, 12.449], [0.203, 9.686, 0.584], [7.846, 13.309, 11.95], [6.585, 7.299, 2.083], [2.834, 6.059, 11.499], [6.74, 13.163, 7.614], [9.438, 8.444, 9.937], [5.263, 8.443, 5.594], [3.67, 7.935, 13.371], [4.214, 0.237, 6.528], [13.272, 0.552, 5.778], [11.711, 8.924, 11.513], [6.393, 5.505, 8.806]]}}, "structure_relaxed_by_dft": {"cubic_cell_side_angstrom": 14.13, "positions_angstrom": {"Ge": [[5.338, 5.592, 0.161], [1.245, 0.623, 14.105], [12.263, 12.14, 8.951], [1.419, 11.663, 11.481], [2.389, 6.16, 4.832], [1.804, 11.113, 7.942], [7.457, 0.045, 4.659], [13.24, 12.918, 2.21], [10.35, 3.313, 9.024], [2.513, 11.49, 1.226], [1.829, 4.101, 13.025], [12.569, 9.666, 9.371], [14.057, 8.436, 6.108], [12.72, 4.177, 11.14]], "Sb": [[7.765, 3.148, 6.737], [10.334, 10.744, 5.193], [13.824, 3.688, 7.703], [1.635, 7.419, 1.283]], "Se": [[0.021, 5.413, 9.726], [10.366, 4.531, 11.064], [11.456, 13.071, 11.003], [12.507, 2.2, 9.569], [14.094, 10.773, 6.284], [6.826, 4.92, 12.49], [13.35, 13.473, 14.007], [9.089, 1.762, 4.963], [3.044, 7.965, 3.375], [1.832, 7.221, 6.946], [11.83, 11.001, 2.245], [3.132, 13.3, 13.914], [8.487, 1.913, 8.943]], "Te": [[5.623, 8.54, 9.411], [0.079, 5.056, 4.173], [10.78, 7.863, 1.215], [4.7, 10.406, 2.081], [3.428, 3.889, 1.007], [6.975, 4.638, 3.576], [9.273, 11.679, 11.112], [5.437, 0.563, 3.065], [0.522, 13.224, 9.154], [6.61, 1.857, 0.841], [1.358, 12.305, 3.368], [9.298, 1.701, 0.997], [0.994, 2.248, 1.983], [8.324, 9.923, 0.582], [0.992, 9.352, 9.965], [1.713, 1.801, 11.735], [10.765, 13.104, 7.121], [13.372, 7.68, 3.675], [4.329, 10.367, 6.462], [12.012, 0.713, 3.497], [10.213, 4.702, 6.869], [3.997, 11.359, 10.58], [4.78, 4.377, 8.789], [6.202, 11.835, 0.162], [8.528, 8.943, 6.679], [10.44, 11.589, 0.006], [2.092, 2.354, 7.867], [8.385, 12.025, 3.624], [1.779, 2.089, 4.899], [5.23, 13.817, 10.485], [9.553, 8.041, 3.959], [9.797, 4.068, 2.495], [9.729, 5.567, 0.166], [11.944, 7.908, 7.58], [7.068, 9.231, 11.802], [4.295, 4.505, 5.233], [13.359, 4.215, 13.635], [5.306, 3.232, 11.382], [0.847, 9.857, 0.031], [7.52, 13.655, 12.07], [6.627, 6.87, 2.086], [2.39, 6.278, 11.661], [6.407, 14.012, 7.044], [9.2, 7.551, 11.073], [6.286, 9.026, 5.068], [3.905, 7.719, 13.552], [4.093, 13.069, 5.849], [13.51, 0.655, 5.768], [11.572, 8.826, 11.633], [6.854, 6.165, 8.714]]}}, "run_times": ["a learned potential's quench at 0.5 K/ps in LAMMPS, 4 melts to a run, 4 runs (399 to 401 atoms): 5,211 to 5,506 s each on 4 vCPUs (AMD EPYC, Intel Xeon).", "a learned potential's quench of 6 small cells in LAMMPS (81 atoms): 187 s on 4 vCPUs (Intel Xeon).", "r²SCAN-D3 relaxation, 6 runs (78 to 81 atoms): 214 to 594 s each on 16 vCPUs (AMD EPYC, Intel Xeon).", "r²SCAN-D3 single point, 6 runs (78 to 81 atoms): 15 to 26 s each on 16 vCPUs (AMD EPYC, Intel Xeon).", "HSE06 single point, 6 runs (78 to 81 atoms): 36 to 61 s each on 16 vCPUs (AMD EPYC)."]}